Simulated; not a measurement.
{"formula": "PaP2S6", "space_group": "P4_2/m", "property": "orbital make-up of the electronic states", "method": {"name": "r²SCAN+rVV10, with Löwdin's projections of the states", "program": "our DFT code", "known_error": "In our tests on 61 crystals, our DFT code and VASP agreed within 0.05 eV on a centre and 1 point on a share nine times in ten, but another choice of orbitals often changes a share by 10 to 60% of itself, and typically moves a centre by 0.1 eV, or by 0.3 for an early metal's d and 0.7 for a metal's p."}, "notes": ["Our DFT code projects the states on free atoms' orbitals, made orthogonal by Löwdin's method, and our own script averages over energy, so counts and shares are approximate.", "A shell's centre is the mean energy of the middle 80% of its filled states, over all its element's atoms, and its marks are the means around their 10% and 90% points. Its count includes its share of the bonds, so a formally empty shell has one too.", "Energies are from the valence-band top, and states are counted down to −12 eV, or −17 for Pa 6d, P 3p and S 3p. A shell may have gaps between its marks, so its centre is a mean and needn't be a level. Weight in a distant band can pull a mark far out, and the centre too.", "In reality the 5f states of Pa are much changed by spin–orbit coupling and by correlation, which are left out, so their figures are only a rough guide.", "The shares of the highest filled and the lowest empty state are means over any states that are degenerate with them. Those within 0.3 eV can differ, since a flatter band nearby can outweigh that state.", "The rest of the states lies in shells that aren't named, such as most elements' outer s, or in no orbital, as between the atoms. Most metals' empty p shells aren't projected on, so their neighbours' counts and shares take in part of that weight.", "The d shell of Pa is wide enough to take in part of the neighbours' states, so its weight in the filled states can be too high.", "The remaining notes are on the crystal's structure and ground state.", "Few compounds of Pa have been made, so a missing competing phase is likelier than usual.", "A partly filled 5f shell has several states in r²SCAN, and a calculation can end in one that is up to 0.1 eV per atom above the lowest, with another gap and another ranking of the magnetic orders.", "r²SCAN puts the filled 5f levels of protactinium too high and the empty ones too low, so the real gap may be much wider than r²SCAN's.", "With spin–orbit coupling a gap in r²SCAN+rVV10 is usually too narrow, so it needn't be nearer the real one than the gap without.", "r²SCAN+rVV10 can choose the wrong magnetic order, or give one to a crystal that really has none."], "caution": "The crystal's structure or ground state is in some doubt; see the notes after the results.", "values": {"filled_shells": {"Pa 6d": {"electrons_per_atom": 2.3, "centre_eV": null, "lower_mark_eV": null, "upper_mark_eV": -2.6}, "Pa 5f": {"electrons_per_atom": 1.8, "centre_eV": -1.28, "lower_mark_eV": -4.1, "upper_mark_eV": -0.1}, "P 3p": {"electrons_per_atom": 2.9, "centre_eV": null, "lower_mark_eV": null, "upper_mark_eV": -4.5}, "S 3p": {"electrons_per_atom": 4.4, "centre_eV": -3.76, "lower_mark_eV": -6.9, "upper_mark_eV": -2.1}}, "shares_within_0.3_eV_of_the_valence_band_top_percent": {"Pa 5f": 95, "S 3p": 3, "P 3p": 1, "the rest": 1}, "shares_within_0.3_eV_of_the_conduction_band_bottom_percent": {"Pa 5f": 86, "S 3p": 4, "Pa 6d": 4, "P 3p": 1, "the rest": 4}, "shares_of_the_highest_filled_state_percent": {"Pa 5f": 92, "S 3p": 6, "P 3p": 1, "the rest": 1}, "shares_of_the_lowest_empty_state_percent": {"Pa 5f": 81, "S 3p": 4, "P 3p": 4, "Pa 6d": 3, "the rest": 9}, "other_spins_edge_below_the_valence_band_top_eV": 1.71, "other_spins_edge_above_the_conduction_band_bottom_eV": 0.41, "top_and_bottom_have_opposite_spins": false}, "structure": {"cell": {"a": 6.866, "c": 9.795}, "sites": [["Pa", "2e", 0, 0, 0.25], ["P", "4j", 0.0623, 0.3489, 0], ["S", "4j", 0.1788, 0.8267, 0], ["S", "8k", 0.2193, 0.3225, 0.1723]], "relaxed_in": "r²SCAN+rVV10", "starting_structure": "a guess, made by putting other elements into another crystal's structure, and relaxing or resizing it with learned potentials"}, "ground_state": {"method": "r²SCAN+rVV10", "program": "our DFT code", "energy_above_hull_meV_per_atom": 0, "magnetic_order": "ferromagnetic", "kind_of_order_is_decided_in_this_method": false}, "notes_on_the_results": {"notes": ["Part of Pa 6d lies far down, among the s bands, which pull its lower mark down to −14.1 eV, and can pull its centre too, which comes out at −5.49 eV, so neither is given as a value.", "Part of P 3p lies far down, among the s bands, which pull its lower mark down to −14.4 eV, and can pull its centre too, which comes out at −8.53 eV, so neither is given as a value.", "The remaining notes are on the crystal's structure and ground state.", "The ground state's moments on protactinium are the spins alone, without the orbital moments that spin–orbit coupling brings. The real moments on protactinium, and their order, may be quite different, or they may vanish.", "The magnetic order is undecided, since the lowest states are too close to rank with confidence.", "The gap depends on the order: in r²SCAN+rVV10 and on the same k-points, another state, with opposed spins and no net moment, has a gap that is 0.06 eV wider."]}, "run_times": {"this_property": ["Our DFT code, r²SCAN+rVV10 single point with density of states (18 atoms, 75 k-points, 384-point k-mesh for the density of states, spin-polarised): 2.0 min on 16 vCPUs (Intel Xeon)."]}}